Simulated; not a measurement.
{"formula": "Ti2Ag3", "space_group": "P4/nmm", "property": "magnetic ground state among collinear orders", "method": {"name": "r²SCAN", "program": "dft", "known_error": "On metals with no moment on V to Ni or in an f shell in our tests, it told rightly whether a magnet has a net moment or is an antiferromagnet in 4 of 7, gave moments to 7 of 18 that have no magnetic order, and made weak magnets' moments several times too large. Its competing phases and elements may have used any of our builds. Put on one zero, their energies agreed within 0.13 meV per atom in nine of ten, but about one magnetic run in fifty ended in another state."}, "notes": ["The moments are spins alone, and a site's is that within a sphere whose radius is about 0.4 of its atom's shortest bond.", "A label such as Ti1 counts that element's sites, in the structure's order.", "r²SCAN can give a metal moments that are too large, or that the real one lacks, and can choose the wrong order."], "caution": "Some of these results are doubtful; see the notes after them.", "structure": {"origin_choice": 2, "cell": {"a": 3.337, "c": 15.177}, "sites": [["Ti", "2c", 0.25, 0.25, 0.0523], ["Ti", "2c", 0.25, 0.25, 0.6489], ["Ag", "2c", 0.25, 0.25, 0.253], ["Ag", "2c", 0.25, 0.25, 0.4503], ["Ag", "2c", 0.25, 0.25, 0.8481]], "relaxed_in": "r²SCAN", "starting_structure": "a guess, made by putting other elements into another crystal's structure, and relaxing or resizing it with learned potentials"}, "values": {"magnetic_order": "antiferromagnetic", "kind_of_order_is_decided_in_this_method": true, "net_moment_μB_per_formula_unit": 0.0, "site_moments_μB": {"Ti1": [0.06, -0.06], "Ti2": [0.79, -0.79], "Ag2": [0.03, -0.03]}, "list_of_orders": [{"order": "the ground state's order (spins opposed in none of the Ti2–Ti2 pairs at 3.34 Å, all at 5.10 Å and all at 10.91 Å)", "energy_meV_per_magnetic_atom": -20}, {"order": "spins opposed in none of the Ti2–Ti2 pairs at 3.34 Å, all at 5.10 Å and none at 10.91 Å", "energy_meV_per_magnetic_atom": -19.3}, {"order": "spins opposed in none of the Ti2–Ti2 pairs at 3.34 Å, none at 5.10 Å and all at 10.91 Å", "energy_meV_per_magnetic_atom": -1.3}, {"order": "parallel spins", "energy_meV_per_magnetic_atom": 0}, {"order": "spins opposed in all of the Ti2–Ti2 pairs at 3.34 Å, half at 5.10 Å and half at 10.91 Å", "energy_meV_per_magnetic_atom": 75}]}, "ground_state": {"method": "r²SCAN", "program": "dft", "energy_above_hull_meV_per_atom": 64}, "notes_on_the_results": {"notes": ["By their coarse meshes of k-points, the list's energies can be several meV off.", "Spins are parallel out to 4.72 Å, and opposed in all of the Ti2–Ti2 pairs at 5.10 Å and in none at 6.67 Å. The spins form alternating (001) layers, 4.5 to 10.7 Å apart.", "This is the lowest state found from eight collinear starts. The list's distances and energies, per magnetic atom, are from rougher runs with fewer k-points, on the structure relaxed from parallel spins. With the full k-points, and relaxed only where that promised a gain, this state lies 22 meV per magnetic atom below parallel spins. Relaxing this order promised next to no gain, so its structure is the one to which the parallel start relaxed. The list leaves out further states, from +23 up. The atoms that count as magnetic here are half of the Ti."]}}